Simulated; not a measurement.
{"material": "Pnnm NiSb₂(010) on Cmcm Gd₃NbO₇(100)", "family": "metals on semiconductors and insulators", "design": {"substrate": "Gd3NbO7", "film": "NiSb2", "fit": 1}, "method": "One abrupt interface between two stoichiometric slabs in vacuum, at 0 K, with the film strained to the substrate. Indices are on the axes of each space group's standard setting. Each crystal was relaxed beforehand in r²SCAN+rVV10 in VASP. The learned potential PET-MAD ranked its faces and endings, and with D3 chose the arrangement, and but for magnetic metals and some other magnets set the film's thinning and inner displacements and each slab's far face, which DFT holds as they are. r²SCAN+rVV10 in our DFT code (PAW, 480 eV, dipole correction) relaxed up to 6 Å on each side of the interface, and the same atoms of each slab alone, for up to three pairs of endings. The values are those of the pair with the highest work of separation less the cost of its two cuts, which is the potential's less what the bare slabs gain in DFT. That pair's bare substrate is then looked up in a table, made once beforehand, of the slabs that this library's calculations relaxed for the same cut of that face. The lowest in the same cell and on the same k-mesh is taken, unless one on another mesh, or in a smaller cell that tiles this one, is clearly lower. Any with more paired anions is passed over. The table's slab is run as it stands, in this cell and on this k-mesh, and here it's 0.29 J/m² lower than the search's own. So the work of separation, the substrate's bare levels and the dipole are that slab's. The bare film is the search's own, and may not be its lowest. The field that carries the joined cell's band edges to the interface is still fitted with the search's own slab. Band edges are those of the unstrained bulk crystals in HSE06, plus any spin–orbit shift, lined up by the atoms' potentials in each slab's middle, and followed to the interface along any field there. The spin–orbit shifts of Gd₃NbO₇ are from r²SCAN in VASP.", "check_against_measurements": {"summary": "The barriers were compared with published measurements on 249 pairs, whatever face was measured and with a pair's two barriers related by its measured gap, and were 0.45 eV off for electrons and 0.53 for holes (root mean square), with the largest misses on wide gaps. Their differences between two substrates under one metal beat predicting none, though for electrons only narrowly without the gaps of over 5 eV, but those between two metals on one substrate didn't: they were 0.44 eV off against 0.38, though 70% of those measured at 0.2 eV or more had the right sign. The works were compared with those of 62 pairs, mostly from liquid drops on ceramics or glass and then raised by 28% (the median by which the solid metals' calculated surface energies exceed their liquids' measured surface tensions), and were 0.76 J/m² too high on average, most of all on nitrides, SiC and diamond, and their differences were worse than predicting none (1.04 against 0.54 J/m²). The dipole is unchecked. Where two metals' barriers were calculated to differ by 0.65 eV or more, the measured difference was typically a third of that, so a ranking of metals is the calculation's, and may not hold in real contacts. The 25 electron barriers that were calculated at 0.6 eV or less, with 1.5 eV or more for holes, were 0.5 eV too low on average. About a fifth of the library was added after this comparison: most of its magnets, ordered alloys and semimetals, every crystal of over 24 atoms, and those with Pr, Nd or a noble gas. Eleven electron barriers with those metals, seven of them Cr's, were then 0.77 eV off, or 0.43 without Cr on BN, which was 2.2 eV too low. Three more were stopped unfinished.", "properties": {"electron barrier": {"bar": "missed, with an error in a change of substrate of 0.63 eV, against a bar of 0.40 and 1.31 for predicting no change", "least_change_taken_as_resolved": "0.65 eV"}, "hole barrier": {"bar": "missed, with an error in a change of substrate of 0.80 eV, against a bar of 0.40 and 1.71 for predicting no change", "least_change_taken_as_resolved": "0.8 eV"}}, "failed": {"a barrier's change between two metals on one substrate": "an error of 0.44 eV, against a bar of 0.40 and 0.38 for predicting no change", "work of separation": "an error in a change of 1.04 J/m², against a bar of 0.45 and 0.54 for predicting no change"}}, "known_limit": "Against measurements of liquid metals on crystals with a gap, this method's works of separation did worse than predicting no change. They are those of ideal, clean faces, and can be many times the measured ones, above all on diamond, SiC and nitrides. Where our DFT code holds a lanthanide's 4f shell in the core, it uses pslibrary's PAW files with an added f projector. That projector was set by agreement with VASP, so a repeat in VASP isn't wholly independent.", "warnings": ["The 4f electrons of Gd are held in the core, as for a trivalent atom, by pslibrary's PAW files with an added f projector that was set by agreement with VASP.", "Nothing tests how far the two crystals would react in time, or whether this interface could be grown. Other faces, endings or oxygen contents can give very different values."], "caution": "Some of these results are doubtful; see the notes after them.", "substrate": {"formula": "Gd3NbO7", "space_group": "Cmcm", "lattice_lengths_A": [7.429, 10.543, 7.512], "face": "(100)", "cells_in_the_ending": 1, "outer_planes_before_relaxing": "Gd₂, O₄ at 0.5 Å, Gd₂Nb₂O₆ at 2.0 Å (the cut goes through a plane of Gd₄O₄, and leaves it partly filled, with Gd₂)", "on_the_relaxed_bare_face": "each element's outermost atom lies at a depth of 0.0 Å for O, 0.1 Å for Gd and 1.7 Å for Nb", "hse06_gap_eV": 4.26, "r2scan_rvv10_gap_without_spin_orbit_coupling_eV": 3.24, "spin_orbit_coupling_included": true, "bare_ionisation_energy_eV": 5.43, "bare_electron_affinity_eV": 1.17}, "film": {"formula": "NiSb2", "space_group": "Pnnm", "lattice_lengths_A": [5.172, 6.294, 3.848], "face": "(010)", "cells_in_the_ending": 1, "outer_planes_before_relaxing": "Sb, Ni at 0.9 Å, Sb at 1.8 Å", "on_the_relaxed_bare_face": "each element's outermost atom lies at a depth of 0.0 Å for Sb and 1.1 Å for Ni", "note": "The lattice lengths are the unstrained crystal's, and the bare levels the strained film's.", "bare_work_function_eV": 4.73}, "fit": "4 cells of NiSb₂(010) on 1 of Gd₃NbO₇(100), with [001] along [001], in 79.2 Å² and 158 atoms; the film is strained by +1.9% and −2.4% in the plane and +0.3% along its normal", "values": {"electron_barrier_eV": 1.25, "hole_barrier_eV": 3.01, "work_of_separation_J_per_m2": 0.92, "shortest_distance_across_A": 2.07, "interface_dipole_eV": 2.31}, "standard_errors": {"electron_barrier_eV": 0.02, "hole_barrier_eV": 0.02, "work_of_separation_J_per_m2": 0.08, "interface_dipole_eV": 0.42}, "definitions": {"electron_barrier_eV": "The substrate's conduction edge less the Fermi level.", "hole_barrier_eV": "The Fermi level less the substrate's valence edge.", "work_of_separation_J_per_m2": "The energy to part the interface into two relaxed slabs, with the film still strained.", "shortest_distance_across_A": "The shortest distance between an atom of the substrate and one of the film.", "interface_dipole_eV": "How far joining raises the film's levels against the substrate's, from where a common vacuum level puts them.", "standard_errors": "Rough allowances for tied endings or joined cells, a field in a slab, charge in r²SCAN's bands or a semimetal's gap on the k-mesh. They aren't statistical, and leave out the method's own error."}, "search": ["the learned potential PET-MAD, with D3's dispersion, relaxed 40 placings of 3 pairs of endings, and has a work of separation of 1.25 J/m² for this one, against its own bare slabs", "Gd₃NbO₇ ends, before relaxing and in one cell of its face, in Gd₂, O₄ at 0.5 Å, Gd₂Nb₂O₆ at 2.0 Å (the cut goes through a plane of Gd₄O₄, and leaves it partly filled, with Gd₂)", "NiSb₂ ends, before relaxing and in one cell of its face, in Sb, Ni at 0.9 Å, Sb at 1.8 Å", "the potential has no spin, and was given Y in place of Gd"], "other_endings": ["with Gd₃NbO₇ ending in Gd₂O₄, Gd₂Nb₂O₆ at 1.7 Å (the cut goes through a plane of Gd₄O₄, and leaves it partly filled, with Gd₂O₄), the search's own cells rank 0.03 J/m² behind in the same DFT, and that pair was taken no further", "with Gd₃NbO₇ ending in O, Gd₂O₃ at 0.7 Å, Gd₂Nb₂O₆ at 2.3 Å (the cut goes through a plane of Gd₂O₄, and leaves it partly filled, with O), the search's own cells rank 0.12 J/m² behind in the same DFT, and that pair was taken no further", "another pair of endings ties with the first, in this ranking or in the potential's alone, so its values could have come first"], "bonding": "shortest distance across 2.07 Å (Sb–O, the film's atom first); contacts within 1.17 times their covalent radii and 0.7 Å of both atoms' shortest: Sb–O 3.8 per nm² at 2.07–2.14 Å, Ni–Gd 2.5 per nm² at 2.97–3.01 Å, Sb–Gd 8.8 per nm² at 3.36–3.70 Å", "structure": {"cell_A": [[7.512, 0.0, 0.0], [0.0, 10.543, 0.0], [0.0, 0.0, 44.8]], "symbols": "Gd Gd O O O O Gd Gd Nb Nb O O O O O O O O O O Gd Gd Gd Gd O O O O Gd Gd Nb Nb O O O O O O O O O O Gd Gd Gd Gd O O O O Gd Gd Nb Nb O O O O O O O O O O Gd Gd Gd Gd O O O O Gd Gd Nb Nb O O O O O O O O O O Gd Gd Gd Gd O O O O Gd Gd Nb Nb O O O O O O O O O O Gd Gd Sb Ni Sb Sb Ni Sb Sb Ni Sb Sb Ni Sb Sb Ni Sb Sb Ni Sb Sb Ni Sb Sb Ni Sb Sb Ni Sb Sb Ni Sb Sb Ni Sb Sb Ni Sb Sb Ni Sb Sb Ni Sb Sb Ni Sb Sb Ni Sb", "substrate_atoms": 110, "positions_from_the_learned_potential_A": [[1.88, 7.86, 6.91], [1.87, 3.07, 7.02], [0.4, 6.56, 7.26], [3.36, 6.55, 7.25], [7.38, 3.82, 7.2], [3.89, 3.81, 7.2], [3.9, 10.51, 8.95], [7.37, 10.51, 8.95], [3.82, 5.16, 8.51], [7.46, 5.16, 8.51], [1.87, 1.45, 8.3], [5.63, 9.16, 8.52], [1.88, 4.51, 8.66], [5.63, 5.75, 8.66], [1.88, 9.18, 8.53], [5.64, 1.26, 8.81], [7.34, 3.95, 10.12], [3.93, 3.95, 10.13], [0.21, 6.56, 10.06], [3.55, 6.56, 10.06], [1.88, 2.87, 10.33], [5.63, 7.62, 10.13], [5.63, 2.57, 10.52], [1.88, 7.94, 10.55], [0.3, 1.28, 10.81], [3.45, 1.28, 10.81], [7.24, 9.23, 10.82], [4.03, 9.23, 10.82], [3.76, 5.27, 12.28], [0.0, 5.27, 12.28], [3.76, 0.0, 12.28], [0.0, 0.0, 12.28], [1.88, 6.7, 12.28], [5.63, 3.84, 12.28], [1.88, 9.85, 12.28], [5.63, 0.7, 12.28], [1.88, 3.91, 12.28], [5.63, 6.64, 12.28], [7.27, 9.24, 13.74], [3.99, 9.24, 13.74], [0.24, 1.3, 13.74], [3.52, 1.3, 13.74], [1.88, 8.1, 14.0], [5.63, 2.44, 14.0], [5.63, 7.72, 14.27], [1.88, 2.83, 14.27], [0.24, 6.58, 14.54], [3.52, 6.58, 14.54], [7.27, 3.97, 14.54], [3.99, 3.97, 14.54], [3.76, 0.0, 15.99], [0.0, 0.0, 15.99], [3.76, 5.27, 15.99], [0.0, 5.27, 15.99], [1.88, 1.43, 15.99], [5.63, 9.11, 15.99], [1.88, 4.57, 15.99], [5.63, 5.97, 15.99], [1.88, 9.18, 15.99], [5.63, 1.37, 15.99], [7.27, 3.97, 17.45], [3.99, 3.97, 17.45], [0.24, 6.58, 17.45], [3.52, 6.58, 17.45], [1.88, 2.83, 17.72], [5.63, 7.72, 17.72], [5.63, 2.44, 17.98], [1.88, 8.1, 17.98], [0.24, 1.3, 18.25], [3.52, 1.3, 18.25], [7.27, 9.24, 18.25], [3.99, 9.24, 18.25], [3.74, 5.28, 19.5], [0.02, 5.25, 19.7], [3.82, 0.01, 19.67], [0.08, 10.53, 19.67], [1.88, 6.67, 19.64], [5.55, 3.8, 19.7], [1.9, 9.8, 19.72], [5.66, 0.72, 19.7], [1.94, 3.87, 19.72], [5.62, 6.62, 19.66], [7.21, 9.26, 21.14], [4.04, 9.25, 21.15], [0.27, 1.31, 21.16], [3.5, 1.31, 21.14], [1.84, 7.99, 21.42], [5.69, 2.44, 21.4], [5.64, 7.71, 21.66], [1.9, 2.81, 21.84], [0.15, 6.57, 21.83], [3.55, 6.56, 21.87], [7.35, 3.98, 21.75], [4.07, 3.84, 22.15], [3.61, 10.52, 23.1], [0.14, 10.54, 23.12], [3.74, 5.29, 23.3], [7.46, 5.19, 23.29], [1.89, 1.35, 23.4], [5.65, 8.98, 23.57], [1.86, 4.86, 23.32], [5.63, 6.05, 23.32], [1.86, 9.2, 23.17], [5.59, 1.29, 23.35], [7.0, 3.74, 24.37], [4.06, 3.95, 24.86], [0.04, 6.35, 25.03], [3.71, 6.48, 25.01], [5.66, 7.61, 25.11], [5.55, 2.43, 25.16], [1.92, 2.58, 37.89], [3.79, 1.34, 36.76], [1.92, 10.26, 36.24], [3.8, 2.55, 34.65], [1.92, 9.3, 33.8], [3.8, 0.24, 32.93], [1.92, 2.87, 31.54], [3.8, 1.38, 30.64], [1.92, 10.43, 29.86], [3.8, 2.37, 28.25], [1.91, 9.32, 27.67], [3.78, 10.5, 26.5], [1.92, 7.86, 37.89], [3.79, 6.62, 36.76], [1.92, 4.99, 36.24], [3.8, 7.82, 34.65], [1.92, 4.02, 33.8], [3.8, 5.52, 32.93], [1.93, 8.14, 31.56], [3.8, 6.67, 30.67], [1.93, 5.17, 29.84], [3.77, 7.73, 28.27], [1.91, 3.95, 27.67], [3.76, 5.14, 26.59], [5.67, 2.58, 37.89], [0.04, 1.34, 36.76], [5.68, 10.26, 36.24], [0.04, 2.55, 34.65], [5.67, 9.3, 33.8], [0.04, 0.24, 32.93], [5.68, 2.88, 31.54], [0.03, 1.37, 30.64], [5.67, 10.42, 29.81], [0.04, 2.33, 28.22], [5.66, 9.24, 27.63], [0.03, 10.52, 26.48], [5.67, 7.86, 37.89], [0.04, 6.62, 36.76], [5.68, 4.99, 36.24], [0.04, 7.82, 34.65], [5.67, 4.02, 33.8], [0.04, 5.52, 32.93], [5.67, 8.15, 31.55], [0.04, 6.66, 30.68], [5.67, 5.18, 29.85], [0.06, 7.8, 28.36], [5.71, 4.0, 27.69], [0.1, 5.36, 26.82]], "relaxed_positions_A": [[1.88, 7.86, 6.91], [1.87, 3.07, 7.02], [0.4, 6.56, 7.26], [3.36, 6.55, 7.25], [7.38, 3.82, 7.2], [3.89, 3.81, 7.2], [3.9, 10.51, 8.95], [7.37, 10.51, 8.95], [3.82, 5.16, 8.51], [7.46, 5.16, 8.51], [1.87, 1.45, 8.3], [5.63, 9.16, 8.52], [1.88, 4.51, 8.66], [5.63, 5.75, 8.66], [1.88, 9.18, 8.53], [5.64, 1.26, 8.81], [7.34, 3.95, 10.12], [3.93, 3.95, 10.13], [0.21, 6.56, 10.06], [3.55, 6.56, 10.06], [1.88, 2.87, 10.33], [5.63, 7.62, 10.13], [5.63, 2.57, 10.52], [1.88, 7.94, 10.55], [0.3, 1.28, 10.81], [3.45, 1.28, 10.81], [7.24, 9.23, 10.82], [4.03, 9.23, 10.82], [3.76, 5.27, 12.28], [0.0, 5.27, 12.28], [3.76, 0.0, 12.28], [0.0, 0.0, 12.28], [1.88, 6.7, 12.28], [5.63, 3.84, 12.28], [1.88, 9.85, 12.28], [5.63, 0.7, 12.28], [1.88, 3.91, 12.28], [5.63, 6.64, 12.28], [7.27, 9.24, 13.74], [3.99, 9.24, 13.74], [0.24, 1.3, 13.74], [3.52, 1.3, 13.74], [1.88, 8.1, 14.0], [5.63, 2.44, 14.0], [5.63, 7.72, 14.27], [1.88, 2.83, 14.27], [0.24, 6.58, 14.54], [3.52, 6.58, 14.54], [7.27, 3.97, 14.54], [3.99, 3.97, 14.54], [3.76, 0.0, 15.99], [0.0, 0.0, 15.99], [3.76, 5.27, 15.99], [0.0, 5.27, 15.99], [1.88, 1.43, 15.99], [5.63, 9.11, 15.99], [1.88, 4.57, 15.99], [5.63, 5.97, 15.99], [1.88, 9.18, 15.99], [5.63, 1.37, 15.99], [7.27, 3.97, 17.45], [3.99, 3.97, 17.45], [0.24, 6.58, 17.45], [3.52, 6.58, 17.45], [1.88, 2.83, 17.72], [5.63, 7.72, 17.72], [5.63, 2.44, 17.98], [1.88, 8.1, 17.98], [0.24, 1.3, 18.25], [3.52, 1.3, 18.25], [7.27, 9.24, 18.25], [3.99, 9.24, 18.25], [3.74, 5.27, 19.59], [0.01, 5.24, 19.76], [3.73, 0.0, 19.7], [-0.01, 10.55, 19.69], [1.88, 6.65, 19.66], [5.57, 3.81, 19.73], [1.87, 9.81, 19.72], [5.64, 0.71, 19.71], [1.93, 3.85, 19.76], [5.63, 6.63, 19.7], [7.22, 9.26, 21.17], [4.03, 9.25, 21.17], [0.28, 1.3, 21.18], [3.5, 1.31, 21.16], [1.84, 8.01, 21.44], [5.68, 2.43, 21.45], [5.63, 7.7, 21.71], [1.9, 2.84, 21.9], [0.16, 6.56, 21.88], [3.55, 6.54, 21.91], [7.34, 3.99, 21.81], [4.05, 3.87, 22.17], [3.63, 10.51, 23.17], [0.13, 10.52, 23.19], [3.73, 5.29, 23.38], [7.46, 5.21, 23.37], [1.89, 1.33, 23.47], [5.64, 8.97, 23.65], [1.86, 4.87, 23.37], [5.62, 6.05, 23.39], [1.86, 9.16, 23.27], [5.6, 1.29, 23.42], [7.01, 3.73, 24.4], [4.04, 3.93, 24.88], [0.04, 6.32, 25.11], [3.7, 6.45, 25.09], [5.65, 7.6, 25.24], [5.57, 2.43, 25.28], [1.91, 2.54, 38.03], [3.79, 1.3, 36.91], [1.91, 10.22, 36.39], [3.79, 2.51, 34.79], [1.91, 9.26, 33.95], [3.79, 0.2, 33.08], [1.91, 2.86, 31.68], [3.79, 1.35, 30.82], [1.92, 10.41, 29.97], [3.79, 2.36, 28.4], [1.9, 9.29, 27.79], [3.75, 10.47, 26.59], [1.91, 7.82, 38.03], [3.79, 6.57, 36.91], [1.91, 4.95, 36.39], [3.79, 7.78, 34.79], [1.91, 3.98, 33.95], [3.79, 5.48, 33.08], [1.92, 8.13, 31.7], [3.79, 6.64, 30.83], [1.91, 5.15, 29.96], [3.76, 7.71, 28.42], [1.9, 3.94, 27.79], [3.74, 5.08, 26.66], [5.66, 2.54, 38.03], [0.03, 1.3, 36.91], [5.67, 10.22, 36.39], [0.03, 2.51, 34.79], [5.67, 9.26, 33.95], [0.03, 0.2, 33.08], [5.67, 2.86, 31.68], [0.03, 1.34, 30.82], [5.66, 10.4, 29.95], [0.03, 2.35, 28.42], [5.65, 9.25, 27.76], [0.03, 10.5, 26.58], [5.66, 7.82, 38.03], [0.03, 6.57, 36.91], [5.67, 4.95, 36.39], [0.03, 7.78, 34.79], [5.67, 3.98, 33.95], [0.03, 5.48, 33.08], [5.66, 8.13, 31.7], [0.04, 6.64, 30.84], [5.67, 5.16, 29.97], [0.04, 7.78, 28.5], [5.69, 4.0, 27.8], [0.1, 5.31, 26.92]], "largest_force_eV_per_A": 0.065}, "notes_on_the_results": {"warnings": ["Gd₃NbO₇'s bare levels, and so the dipole, are those of its partly filled plane, and may be far from a real surface's. So may the line-up, where the crystals hardly bond.", "Alone, the slab of Gd₃NbO₇ has rearranged, moving an atom of Gd by 1.5 Å. Its bare levels are that slab's, and the work is measured against it.", "The method joins the film to the table's slab again only where under 0.5 J/m² of work is left, so this joined cell is the search's own, and may not be the lowest. A lower one would have a higher work, and could have another line-up and dipole.", "The comparison with measurements had each search's own bare slabs and joined cell, so it doesn't test a work that is found this way."]}, "run_times": ["structure search with the learned potential PET-MAD and D3 (158 atoms): 600 s on 16 vCPUs (AMD EPYC).", "r²SCAN+rVV10 potentials and edges of a bulk crystal in our DFT code (22 atoms): 8 s on 16 vCPUs (AMD EPYC).", "HSE06 band edges of a bulk crystal in our DFT code (22 atoms): 48 s on 60 vCPUs (AMD EPYC).", "r²SCAN+rVV10 relaxation of a slab in our DFT code, 10 runs (110 to 158 atoms): 663 to 4,843 s each on 16 vCPUs (AMD EPYC, Intel Xeon).", "r²SCAN+rVV10 single point of a slab in our DFT code, 6 runs (110 to 158 atoms): 257 to 5,321 s each on 16 vCPUs (AMD EPYC).", "r²SCAN+rVV10 relaxation of a slab in our DFT code (48 atoms): 78 s on 16 vCPUs (AMD EPYC).", "r²SCAN+rVV10 single point of a slab in our DFT code (48 atoms): 77 s on 16 vCPUs (AMD EPYC).", "r²SCAN+rVV10 single point of the table's slab in our DFT code (110 atoms): 312 s on 16 vCPUs (AMD EPYC).", "HSE06 band edges of Gd₃NbO₇, at listed points and over the zone, in our DFT code (22 atoms): 14 s on 16 vCPUs (AMD EPYC)."]}